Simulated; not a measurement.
{"formula": "Ba3B2S6", "space_group": "C2/c", "property": "effective masses", "method": {"name": "r²SCAN+rVV10 without spin–orbit coupling or phonons, as the bare bands' conductivity masses, averaged over each edge's carriers at 300 K", "program": "The DFT code and BoltzTraP2 26.3.1", "known_error": "In our tests against HSE06 with spin–orbit coupling, r²SCAN's mean masses were 8% off for the electrons of 12 semiconductors and 13% off for the holes of nine, which were mostly too light."}, "notes": ["A carrier's mass is the harmonic mean over directions.", "The distance to the next band is the least at one k-point, among the states within 0.1 eV of the edge.", "Coordinates of k are in the reciprocal axes of the conventional cell.", "The remaining notes are on the crystal's structure and ground state.", "The gap in r²SCAN+rVV10 is typically 20 to 30% too narrow, by our tests."], "structure": {"cell": {"a": 10.738, "b": 6.823, "c": 16.043, "beta": 100.79}, "sites": [["Ba", "4e", 0, 0.0179, 0.25], ["Ba", "8f", 0.1631, 0.4867, 0.5872], ["B", "8f", 0.1382, 0.3989, 0.8652], ["S", "8f", 0.0774, 0.2087, 0.9286], ["S", "8f", 0.1117, 0.3451, 0.3909], ["S", "8f", 0.2192, 0.316, 0.7818]], "relaxed_in": "r²SCAN+rVV10", "starting_structure": "a guess, made by putting other elements into another crystal's structure, and relaxing or resizing it with learned potentials"}, "values": {"electron_mass_mₑ": 0.98, "electron_masses_by_direction_mₑ": {"at 10° from [101]": 0.68, "along b": 1.2, "at 12° from [10−1]": 1.3}, "electron_density_of_states_mass_mₑ": 1.0, "effective_density_of_conduction_states_at_300_K_per_cm3": 2.5e+19, "conduction_bottom_at": "Γ", "distance_to_the_next_conduction_band_eV": 0.22, "hole_mass_mₑ": 1.8, "hole_masses_by_direction_mₑ": {"along [10−1]": 1.1, "along b": 1.5, "at 24° from [101]": 40}, "hole_density_of_states_mass_mₑ": 4.1, "effective_density_of_valence_states_at_300_K_per_cm3": 2.1e+20, "valence_top_at": "near k = (0.39, 0, 0.33)", "distance_to_the_next_valence_band_eV": 0.0}, "ground_state": {"method": "r²SCAN+rVV10", "program": "dft", "energy_above_hull_meV_per_atom": 11, "magnetic_order": "none"}, "run_times": {"this_property": ["r²SCAN+rVV10 single point with band energies, 6 runs (22 atoms, 24 k-points): from 15 s (bands at 31 k-points) to 56 s (bands at 320 k-points) on 16 vCPUs (AMD EPYC), summing to 3.5 min.", "r²SCAN+rVV10 single point with band energies (22 atoms, 24 k-points, bands at 1 k-point): 16 s on 4 vCPUs (AMD EPYC).", "BoltzTraP2, band interpolation and Boltzmann transport (22 atoms, 6 bands, 736 irreducible k-points): 31 s on 4 vCPUs (AMD EPYC).", "Together these used 60 vCPU-minutes."]}}